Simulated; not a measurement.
{"series": "Defects on a site of Cd in zinc-blende CdTe, at the charge -1", "what_changes": "the guest", "about": "These values are gathered from the members' own records, and the series may have further members that aren't given here. A pair of members is compared in the methods that have both. The methods disagree on it if two put it in opposite orders, each by more than any stated margin, and it's otherwise too close to tell if one is within that margin. Signs are counted likewise. A percentage is null where the mean size is within the margin. Agreement between methods doesn't show that they're right.", "quantities": [{"quantity": "the relaxation volume with the Fermi level tied to the valence band's edge, in Å³", "methods_and_checks": ["Plane-wave PAW DFT, from supercells' stresses, with each method on its own lattice. Against measurements, and as a share of their mean size, HSE06 missed the volumes of 12 dopants in Si, Ge, GaAs and diamond by 20% on average, the pressure shifts of 16 levels in Si, Ge, GaAs and InP by 19%, and the traceless dipoles of 6 defects in Si and diamond by 26%, with every clear sign right. Most of those levels' shifts are largely the band's own. No other host was checked, and so no oxide or nitride."], "members": [{"member": "Ag on a site of Cd", "HSE06": -6.8, "DD-r²SCAN": -7.0, "r²SCAN": -7.7}, {"member": "Au on a site of Cd", "HSE06": -10.7, "DD-r²SCAN": -10.8, "r²SCAN": -11.0}, {"member": "Cr on a site of Cd", "HSE06": -8.0, "DD-r²SCAN": -8.0, "r²SCAN": -8.8}, {"member": "Cu on a site of Cd", "HSE06": -22.8, "DD-r²SCAN": -23.6, "r²SCAN": -24.9}, {"member": "Ir on a site of Cd", "HSE06": -21.7, "DD-r²SCAN": -21.4, "r²SCAN": -21.4}, {"member": "Na on a site of Cd", "HSE06": 7.8, "DD-r²SCAN": 7.3, "r²SCAN": 7.1}, {"member": "Ni on a site of Cd", "HSE06": -23.1, "DD-r²SCAN": -23.9, "r²SCAN": -26.0}, {"member": "Os on a site of Cd", "HSE06": -17.8, "DD-r²SCAN": -17.4, "r²SCAN": -17.5}, {"member": "Pd on a site of Cd", "HSE06": -15.6, "DD-r²SCAN": -15.7, "r²SCAN": -16.8}, {"member": "Pt on a site of Cd", "HSE06": -19.1, "DD-r²SCAN": -19.1, "r²SCAN": -18.9}, {"member": "Rh on a site of Cd", "HSE06": -17.9, "DD-r²SCAN": -17.3, "r²SCAN": -19.2}, {"member": "Ru on a site of Cd", "HSE06": -14.1, "DD-r²SCAN": -13.5, "r²SCAN": -15.3}], "agreement": {"margin": 0.7, "all methods": {"on_each_member's_sign": {"agree": 12, "disagree": 0}, "on_each_pair's_order": {"agree": 62, "disagree": 0, "too_close_to_tell": 4}}, "DD-r²SCAN against HSE06": {"on_each_member's_sign": {"agree": 12, "disagree": 0}, "on_each_pair's_order": {"agree": 64, "disagree": 0, "too_close_to_tell": 2}, "mean_difference": -0.05, "mean_absolute_difference_as_percent_of_the_mean_size": 2.4, "mean_absolute_difference_in_changes_between_members_as_percent_of_their_mean_size": 5.9}, "r²SCAN against HSE06": {"on_each_member's_sign": {"agree": 12, "disagree": 0}, "on_each_pair's_order": {"agree": 62, "disagree": 0, "too_close_to_tell": 4}, "mean_difference": -0.883, "mean_absolute_difference_as_percent_of_the_mean_size": 6.6, "mean_absolute_difference_in_changes_between_members_as_percent_of_their_mean_size": 11.6}}}]}